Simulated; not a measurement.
{"material": "Cmc2₁ MoP₂(010) on Pnma CaSc₂O₄(101)", "family": "metals on semiconductors and insulators", "design": {"substrate": "CaSc2O4", "film": "MoP2", "fit": 1}, "method": "One abrupt interface between two stoichiometric slabs in vacuum, at 0 K, with the film strained to the substrate. Indices are on the axes of each space group's standard setting. Each crystal was relaxed beforehand in r²SCAN+rVV10 in VASP. The learned potential PET-MAD ranked its faces and endings, and with D3 chose the arrangement, and but for magnetic metals and some other magnets set the film's thinning and inner displacements and each slab's far face, which DFT holds as they are. r²SCAN+rVV10 in our DFT code (PAW, 480 eV, dipole correction) relaxed up to 6 Å on each side of the interface, and the same atoms of each slab alone, for up to three pairs of endings. The values are those of the pair with the highest work of separation less the cost of its two cuts, which is the potential's less what the bare slabs gain in DFT. Band edges are those of the unstrained bulk crystals in HSE06, plus any spin–orbit shift from r²SCAN in VASP, lined up by the atoms' potentials in each slab's middle, and followed to the interface along any field there.", "check_against_measurements": {"summary": "The barriers were compared with published measurements on 249 pairs, whatever face was measured and with a pair's two barriers related by its measured gap, and were 0.45 eV off for electrons and 0.53 for holes (root mean square), with the largest misses on wide gaps. Their differences between two substrates under one metal beat predicting none, though for electrons only narrowly without the gaps of over 5 eV, but those between two metals on one substrate didn't: they were 0.44 eV off against 0.38, though 70% of those measured at 0.2 eV or more had the right sign. The works were compared with those of 62 pairs, mostly from liquid drops on ceramics or glass and then raised by 28% (the median by which the solid metals' calculated surface energies exceed their liquids' measured surface tensions), and were 0.76 J/m² too high on average, most of all on nitrides, SiC and diamond, and their differences were worse than predicting none (1.04 against 0.54 J/m²). The dipole is unchecked. Where two metals' barriers were calculated to differ by 0.65 eV or more, the measured difference was typically a third of that, so a ranking of metals is the calculation's, and may not hold in real contacts. The 25 electron barriers that were calculated at 0.6 eV or less, with 1.5 eV or more for holes, were 0.5 eV too low on average. About a fifth of the library was added after this comparison: most of its magnets, ordered alloys and semimetals, every crystal of over 24 atoms, and those with Pr, Nd or a noble gas. Eleven electron barriers with those metals, seven of them Cr's, were then 0.77 eV off, or 0.43 without Cr on BN, which was 2.2 eV too low. Three more were stopped unfinished.", "properties": {"electron barrier": {"bar": "missed, with an error in a change of substrate of 0.63 eV, against a bar of 0.40 and 1.31 for predicting no change", "least_change_taken_as_resolved": "0.65 eV"}, "hole barrier": {"bar": "missed, with an error in a change of substrate of 0.80 eV, against a bar of 0.40 and 1.71 for predicting no change", "least_change_taken_as_resolved": "0.8 eV"}}, "failed": {"a barrier's change between two metals on one substrate": "an error of 0.44 eV, against a bar of 0.40 and 0.38 for predicting no change", "work of separation": "an error in a change of 1.04 J/m², against a bar of 0.45 and 0.54 for predicting no change"}}, "known_limit": "Against measurements of liquid metals on crystals with a gap, this method's works of separation did worse than predicting no change. They are those of ideal, clean faces, and can be many times the measured ones, above all on diamond, SiC and nitrides.", "warnings": ["Only those faces of CaSc₂O₄ that have small cells were tried, so it may have one of lower energy.", "Nothing tests how far the two crystals would react in time, or whether this interface could be grown. Other faces, endings or oxygen contents can give very different values."], "caution": "Some of these results are doubtful; see the notes after them.", "substrate": {"formula": "CaSc2O4", "space_group": "Pnma", "lattice_lengths_A": [9.422, 3.139, 11.103], "face": "(101)", "cells_in_the_ending": 1, "outer_planes_before_relaxing": "O₂, Sc at 0.6 Å, Ca at 1.0 Å, ScO at 1.5 Å (the cut goes through a plane of ScO₃, and leaves it partly filled, with O₂)", "on_the_relaxed_bare_face": "each element's outermost atom lies at a depth of 0.0 Å for O, 0.5 Å for Sc and 0.8 Å for Ca", "hse06_gap_eV": 5.2, "r2scan_rvv10_gap_without_spin_orbit_coupling_eV": 3.99, "spin_orbit_coupling_included": false, "bare_ionisation_energy_eV": 7.05, "bare_electron_affinity_eV": 1.85}, "film": {"formula": "MoP2", "space_group": "Cmc2_1", "lattice_lengths_A": [3.156, 11.183, 4.99], "face": "(010)", "cells_in_the_ending": 1, "outer_planes_before_relaxing": "P, MoP at 1.3 Å", "on_the_relaxed_bare_face": "each element's outermost atom lies at a depth of 0.0 Å for P and 1.3 Å for Mo", "note": "The lattice lengths are the unstrained crystal's, and the bare levels the strained film's.", "bare_work_function_eV": 4.97}, "fit": "3 cells of MoP₂(010) on 1 of CaSc₂O₄(101), with [100] along [010], in 45.7 Å² and 138 atoms; the film is strained by −0.5% and −2.7% in the plane and +0.8% along its normal", "values": {"electron_barrier_eV": 1.34, "hole_barrier_eV": 3.86, "work_of_separation_J_per_m2": 0.66, "shortest_distance_across_A": 2.05, "interface_dipole_eV": 1.77}, "standard_errors": {}, "definitions": {"electron_barrier_eV": "The substrate's conduction edge less the Fermi level.", "hole_barrier_eV": "The Fermi level less the substrate's valence edge.", "work_of_separation_J_per_m2": "The energy to part the interface into two relaxed slabs, with the film still strained.", "shortest_distance_across_A": "The shortest distance between an atom of the substrate and one of the film.", "interface_dipole_eV": "How far joining raises the film's levels against the substrate's, from where a common vacuum level puts them."}, "search": ["the learned potential PET-MAD, with D3's dispersion, relaxed 32 placings, and has a work of separation of 0.77 J/m² for this one", "CaSc₂O₄ ends, before relaxing and in one cell of its face, in O₂, Sc at 0.6 Å, Ca at 1.0 Å, ScO at 1.5 Å (the cut goes through a plane of ScO₃, and leaves it partly filled, with O₂)", "MoP₂ ends, before relaxing and in one cell of its face, in P, MoP at 1.3 Å"], "other_endings": [], "bonding": "shortest distance across 2.05 Å (Mo–O, the film's atom first); contacts within 1.17 times their covalent radii and 0.7 Å of both atoms' shortest: Mo–O 4.4 per nm² at 2.05–2.41 Å, P–Ca 2.2 per nm² at 2.69 Å, P–Sc 8.7 per nm² at 2.85–3.07 Å", "structure": {"cell_A": [[3.139, 0.0, 0.0], [0.0, 14.562, 0.0], [0.0, 0.0, 51.84]], "symbols": "O O Sc Ca O Sc O O Sc O O O Ca Sc Sc Ca O O O Sc O O Sc O Ca Sc O O O O Sc Ca O Sc O O Sc O O O Ca Sc Sc Ca O O O Sc O O Sc O Ca Sc O O O O Sc Ca O Sc O O Sc O O O Ca Sc Sc Ca O O O Sc O O Sc O Ca Sc O O P Mo P P Mo P P Mo P P Mo P P Mo P P Mo P P Mo P P Mo P P Mo P P Mo P P Mo P P Mo P P Mo P P Mo P P Mo P P Mo P P Mo P P Mo P", "substrate_atoms": 84, "positions_from_the_learned_potential_A": [[0.78, 10.97, 6.6], [0.78, 14.39, 6.81], [2.35, 9.66, 7.08], [2.35, 12.73, 7.12], [0.78, 8.34, 7.66], [0.78, 1.11, 8.12], [0.79, 3.21, 8.32], [2.35, 10.22, 9.0], [2.35, 4.39, 8.94], [0.78, 12.86, 9.23], [2.36, 0.96, 9.43], [0.79, 5.78, 9.42], [2.35, 7.76, 9.33], [0.78, 10.85, 10.06], [2.35, 13.57, 10.44], [0.79, 2.09, 10.98], [2.35, 3.92, 10.89], [0.78, 8.97, 11.13], [2.35, 11.7, 11.34], [0.78, 5.38, 11.55], [0.78, 14.22, 11.65], [2.35, 6.57, 11.92], [2.35, 8.63, 12.5], [2.35, 1.71, 12.7], [0.78, 12.0, 13.08], [0.78, 0.48, 13.52], [0.78, 4.59, 13.56], [2.35, 10.28, 13.79], [0.78, 8.01, 13.85], [2.35, 13.69, 14.07], [2.35, 3.24, 14.11], [2.35, 6.29, 14.55], [0.78, 2.02, 14.94], [0.78, 9.66, 15.13], [0.78, 11.67, 15.71], [2.35, 4.14, 16.01], [2.35, 12.96, 16.07], [0.78, 6.65, 16.35], [2.35, 9.33, 16.55], [0.78, 14.33, 16.69], [2.35, 1.6, 16.75], [0.78, 4.7, 17.22], [2.35, 7.49, 17.6], [0.78, 10.59, 18.07], [2.35, 12.42, 18.13], [0.78, 2.86, 18.27], [2.35, 5.54, 18.47], [0.78, 13.8, 18.75], [0.78, 8.05, 18.81], [2.35, 0.52, 19.11], [2.35, 2.53, 19.69], [2.35, 10.17, 19.88], [0.78, 5.9, 20.27], [0.78, 8.95, 20.71], [0.78, 13.06, 20.75], [2.35, 4.18, 20.97], [0.78, 1.92, 21.03], [2.35, 7.6, 21.26], [2.35, 11.71, 21.3], [2.35, 0.19, 21.74], [0.78, 10.48, 22.12], [0.78, 3.57, 22.32], [0.79, 5.65, 22.91], [2.35, 12.49, 23.22], [2.36, 6.92, 23.22], [0.78, 0.51, 23.57], [2.36, 3.17, 23.67], [0.79, 8.33, 23.89], [2.36, 10.16, 23.95], [0.78, 13.17, 24.37], [2.35, 1.39, 24.92], [0.79, 4.66, 25.1], [2.36, 6.49, 25.3], [0.78, 11.34, 25.71], [2.36, 13.86, 25.59], [0.78, 7.83, 25.85], [0.78, 1.52, 26.21], [2.35, 9.01, 26.35], [2.35, 10.96, 27.05], [2.35, 3.84, 26.45], [0.79, 13.91, 27.3], [0.78, 3.06, 27.59], [2.35, 12.54, 28.29], [2.35, 2.89, 28.85], [0.78, 8.04, 45.24], [2.35, 9.38, 43.83], [0.78, 6.42, 43.78], [0.79, 8.85, 42.08], [2.35, 6.97, 41.85], [0.78, 5.54, 40.61], [2.35, 7.95, 39.56], [0.78, 9.4, 38.32], [2.35, 6.4, 38.07], [2.35, 8.83, 36.49], [0.78, 6.97, 36.23], [2.35, 5.52, 35.0], [0.78, 7.99, 33.95], [2.35, 9.39, 32.64], [0.78, 6.42, 32.52], [0.78, 8.72, 30.75], [2.35, 6.88, 30.74], [0.78, 5.6, 29.29], [0.78, 12.9, 45.24], [2.35, 14.24, 43.83], [0.78, 11.28, 43.78], [0.79, 13.7, 42.08], [2.35, 11.82, 41.85], [0.78, 10.39, 40.61], [2.35, 12.8, 39.56], [0.78, 14.25, 38.32], [2.35, 11.26, 38.07], [2.35, 13.68, 36.49], [0.78, 11.82, 36.23], [2.35, 10.37, 35.0], [0.78, 12.74, 33.89], [2.35, 14.23, 32.73], [0.78, 11.24, 32.33], [0.78, 13.66, 30.88], [2.35, 11.8, 30.47], [0.78, 10.28, 29.28], [0.78, 3.19, 45.24], [2.35, 4.53, 43.83], [0.78, 1.57, 43.78], [0.79, 3.99, 42.08], [2.35, 2.12, 41.85], [0.78, 0.69, 40.61], [2.35, 3.09, 39.56], [0.78, 4.54, 38.32], [2.35, 1.55, 38.07], [2.35, 3.97, 36.49], [0.78, 2.11, 36.23], [2.35, 0.67, 35.0], [0.78, 3.1, 33.98], [2.35, 4.55, 32.74], [0.78, 1.57, 32.52], [0.78, 4.13, 30.89], [2.35, 2.19, 30.75], [0.78, 0.75, 29.58]], "relaxed_positions_A": [[0.78, 10.97, 6.6], [0.78, 14.39, 6.81], [2.35, 9.66, 7.08], [2.35, 12.73, 7.12], [0.78, 8.34, 7.66], [0.78, 1.11, 8.12], [0.79, 3.21, 8.32], [2.35, 10.22, 9.0], [2.35, 4.39, 8.94], [0.78, 12.86, 9.23], [2.36, 0.96, 9.43], [0.79, 5.78, 9.42], [2.35, 7.76, 9.33], [0.78, 10.85, 10.06], [2.35, 13.57, 10.44], [0.79, 2.09, 10.98], [2.35, 3.92, 10.89], [0.78, 8.97, 11.13], [2.35, 11.7, 11.34], [0.78, 5.38, 11.55], [0.78, 14.22, 11.65], [2.35, 6.57, 11.92], [2.35, 8.63, 12.5], [2.35, 1.71, 12.7], [0.78, 12.0, 13.08], [0.78, 0.48, 13.52], [0.78, 4.59, 13.56], [2.35, 10.28, 13.79], [0.78, 8.01, 13.85], [2.35, 13.69, 14.07], [2.35, 3.24, 14.11], [2.35, 6.29, 14.55], [0.78, 2.02, 14.94], [0.78, 9.66, 15.13], [0.78, 11.67, 15.71], [2.35, 4.14, 16.01], [2.35, 12.96, 16.07], [0.78, 6.65, 16.35], [2.35, 9.33, 16.55], [0.78, 14.33, 16.69], [2.35, 1.6, 16.75], [0.78, 4.7, 17.22], [2.35, 7.49, 17.6], [0.78, 10.59, 18.07], [2.35, 12.42, 18.13], [0.78, 2.86, 18.27], [2.35, 5.54, 18.47], [0.78, 13.8, 18.75], [0.78, 8.05, 18.81], [2.35, 0.52, 19.11], [2.35, 2.53, 19.69], [2.35, 10.17, 19.88], [0.78, 5.9, 20.27], [0.78, 8.95, 20.71], [0.78, 13.06, 20.75], [2.35, 4.18, 20.97], [0.78, 1.92, 21.03], [2.35, 7.6, 21.26], [2.35, 11.71, 21.3], [2.35, 0.19, 21.74], [0.78, 10.48, 22.12], [0.78, 3.57, 22.32], [0.78, 5.64, 22.89], [2.35, 12.49, 23.2], [2.35, 6.92, 23.22], [0.78, 0.51, 23.56], [2.35, 3.16, 23.65], [0.78, 8.32, 23.89], [2.35, 10.16, 23.98], [0.78, 13.17, 24.36], [2.35, 1.38, 24.92], [0.78, 4.65, 25.1], [2.35, 6.47, 25.3], [0.78, 11.33, 25.68], [2.35, 13.86, 25.58], [0.78, 7.81, 25.86], [0.78, 1.52, 26.2], [2.35, 9.0, 26.32], [2.35, 10.95, 27.04], [2.35, 3.83, 26.43], [0.78, 13.9, 27.3], [0.78, 3.07, 27.6], [2.35, 12.52, 28.25], [2.35, 2.88, 28.86], [0.79, 8.05, 45.3], [2.36, 9.39, 43.9], [0.79, 6.43, 43.84], [0.79, 8.85, 42.14], [2.36, 6.97, 41.91], [0.79, 5.54, 40.67], [2.35, 7.95, 39.62], [0.78, 9.4, 38.38], [2.35, 6.41, 38.13], [2.35, 8.83, 36.55], [0.78, 6.97, 36.3], [2.35, 5.52, 35.06], [0.78, 7.99, 34.0], [2.35, 9.4, 32.7], [0.78, 6.45, 32.54], [0.78, 8.77, 30.86], [2.35, 6.88, 30.73], [0.78, 5.57, 29.32], [0.79, 12.9, 45.3], [2.36, 14.24, 43.9], [0.79, 11.28, 43.84], [0.79, 13.71, 42.14], [2.36, 11.83, 41.91], [0.79, 10.4, 40.67], [2.35, 12.81, 39.62], [0.78, 14.26, 38.38], [2.35, 11.26, 38.13], [2.35, 13.69, 36.55], [0.78, 11.83, 36.3], [2.35, 10.38, 35.06], [0.78, 12.76, 33.97], [2.35, 14.24, 32.77], [0.78, 11.28, 32.4], [0.78, 13.67, 30.93], [2.35, 11.79, 30.54], [0.78, 10.3, 29.33], [0.79, 3.19, 45.3], [2.36, 4.53, 43.9], [0.79, 1.57, 43.84], [0.79, 4.0, 42.14], [2.36, 2.12, 41.91], [0.79, 0.69, 40.67], [2.35, 3.1, 39.62], [0.78, 4.55, 38.38], [2.35, 1.55, 38.13], [2.35, 3.98, 36.55], [0.78, 2.12, 36.3], [2.35, 0.67, 35.06], [0.78, 3.11, 34.03], [2.35, 4.58, 32.77], [0.78, 1.57, 32.55], [0.78, 4.11, 30.95], [2.35, 2.17, 30.78], [0.78, 0.74, 29.6]], "largest_force_eV_per_A": 0.032}, "notes_on_the_results": {"warnings": ["CaSc₂O₄'s bare levels, and so the dipole, are those of its partly filled plane, and may be far from a real surface's. So may the line-up, where the crystals hardly bond.", "The joined cell has rearranged, moving an atom of O in CaSc₂O₄ by 1.4 Å, and another search could end elsewhere.", "Alone, the slab of CaSc₂O₄ has rearranged, moving an atom of O by 1.8 Å. Its bare levels are that slab's, and the work is measured against it."]}, "run_times": ["structure search with the learned potential PET-MAD and D3 (138 atoms): 208 s on 16 vCPUs (AMD EPYC).", "r²SCAN+rVV10 potentials and edges of a bulk crystal in our DFT code (28 atoms): 17 s on 16 vCPUs (Intel Xeon).", "HSE06 band edges of a bulk crystal in our DFT code (28 atoms): 17 s on 60 vCPUs (AMD EPYC).", "r²SCAN+rVV10 relaxation of a slab in our DFT code, 3 runs (54 to 138 atoms): 90 to 648 s each on 16 vCPUs (Intel Xeon).", "r²SCAN+rVV10 single point of a slab in our DFT code, 3 runs (54 to 138 atoms): 36 to 373 s each on 16 vCPUs (Intel Xeon)."]}